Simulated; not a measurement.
{"formula": "LuBiO3", "space_group": "C2/c", "property": "Bader charges", "method": {"name": "r²SCAN, with Bader's analysis of the density", "program": "our DFT code", "known_error": "In our tests on over 100 crystals, our DFT code's and VASP's mean charges of an element differed by 0.01 e in the median, and by about 0.3 e at most, in perchlorates, where our DFT code's match a calculation with all the electrons."}, "notes": ["A Bader charge is not an oxidation state: in a salt it's usually smaller, and in an alloy it also counts how the atoms share the space.", "Our own script averages the atoms' charges, and gives any maximum of the density on a bond between two like atoms of a non-metal or metalloid to those atoms.", "The values leave out spin–orbit coupling.", "The remaining notes are on the crystal's structure and ground state.", "With spin–orbit coupling a gap in r²SCAN is usually too narrow, so it needn't be nearer the real one than the gap without."], "structure": {"cell": {"a": 10.25, "b": 6.095, "c": 10.459, "beta": 108.45}, "sites": [["Lu", "4c", 0.25, 0.25, 0], ["Lu", "4e", 0, 0.2495, 0.25], ["Bi", "8f", 0.1362, 0.169, 0.6346], ["O", "8f", 0.0774, 0.1712, 0.0792], ["O", "8f", 0.1489, 0.0357, 0.8274], ["O", "8f", 0.1673, 0.4591, 0.368]], "relaxed_in": "r²SCAN", "starting_structure": "a guess, made by putting other elements into another crystal's structure, and relaxing or resizing it with learned potentials"}, "values": {"mean_charges_e": {"Lu": 2.21, "Bi": 1.83, "O": -1.35}, "mean_basin_volumes_Å3": {"Lu": 12.1, "Bi": 21.1, "O": 14.8}}, "ground_state": {"method": "r²SCAN", "program": "our DFT code", "energy_above_hull_meV_per_atom": 31, "magnetic_order": "none"}, "notes_on_the_results": {"notes": ["The remaining notes are on the crystal's structure and ground state.", "Without spin–orbit coupling, a wide gap in r²SCAN of an oxide of Bi is typically within about 10% of the measured edge of absorption."]}, "run_times": {"this_property": ["Our DFT code, r²SCAN single point with Bader charges (20 atoms, 120 k-points): 23 s on 16 vCPUs (Intel Xeon)."]}}